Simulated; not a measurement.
{"series": "Wet etching by OH⁻, with 1 further water molecule: MH₂ with two M′H₃ groups, one of which leaves", "what_changes": "the elements M and M′", "about": "These values are gathered from the members' own records, and the series may have further members that aren't given here. A pair of members is compared in the methods that have both. The methods disagree on it if two put it in opposite orders, each by more than any stated margin, and it's otherwise too close to tell if one is within that margin. Signs are counted likewise. A percentage is null where the mean size is within the margin. Agreement between methods doesn't show that they're right.", "quantities": [{"quantity": "the free-energy barrier at 25 °C, in kJ/mol, as the largest rise from the separate reactants, their complex or an intermediate", "methods_and_checks": ["Each cluster is a free molecule, whose name gives the bond that breaks after a dash, or as atoms 1 and 2 of its SMILES, and one step's rate isn't a film's etch rate. The functionals' values are def2-TZVPD single points by PySCF 2.15.1, in SMD water unless another continuum is named, on B3LYP-D4's structures, which a learned potential proposed, and with B3LYP-D4's vibrations. Any CCSD(T) is Psi4 1.11's DLPNO, with MP2's correction to the basis limit and ωB97M-V's solvation. The separate reactants are the cluster alone, and the etchant with its waters, each at 1 mol/L but for water, which is pure. Every method's barrier is along the path whose top is the lowest found by ωB97M-V, though it may start from a minimum beside that path, and every method's highest free energy is on that same path, which needn't be the lowest by the other methods. These calculations missed their check against measurements. ωB97M-V's barriers are 13 kJ/mol (17%) off on average for molecules in water, and order 49 of 53 clearly different pairs rightly, but its differences are about as far off as the measured ones are large. Against films' etch rates it's 27 kJ/mol (30%) off for Si, Ge and their compounds, and 44 (54%) too low for metals' oxides. It orders only 24 of 35 clear pairs of films rightly, and wrongly makes nitride faster than silica in dilute HF, and Ge slower than Si in H₂O₂.", "The continuum alone hydrates a small ion too weakly, so with few waters the separate reactants lie too high, by tens of kJ/mol where there are none, and the levels above them are too low. The barrier can still be much higher, with so little water to carry a proton or hydrate the group that leaves.", "Water's own path also runs in such a bath, so a barrier above water's doesn't mean that this etchant slows the step."], "members": [{"member": "SiH₂(SiH₃)–SiH₃", "note": "Associative. Its record lists a doubt.", "ωB97M-V": 32.7, "PBE0-D3(BJ)": 37.2, "r²SCAN-D4": 32.4, "LC-ωPBE-D3(BJ)": 38.7, "CCSD(T)": 38.5, "ωB97M-V in C-PCM": 31.0}, {"member": "SiH₂(GeH₃)–GeH₃", "note": "Associative.", "ωB97M-V": 38.7, "PBE0-D3(BJ)": 42.9, "r²SCAN-D4": 37.9, "LC-ωPBE-D3(BJ)": 44.7, "CCSD(T)": 44.6, "ωB97M-V in C-PCM": 31.7}, {"member": "GeH₂(SiH₃)–SiH₃", "note": "Direct.", "ωB97M-V": 96.7, "PBE0-D3(BJ)": 92.3, "r²SCAN-D4": 83.3, "LC-ωPBE-D3(BJ)": 105.6, "CCSD(T)": 101.8, "ωB97M-V in C-PCM": 80.3}, {"member": "GeH₂(GeH₃)–GeH₃", "note": "Direct.", "ωB97M-V": 91.3, "PBE0-D3(BJ)": 87.5, "r²SCAN-D4": 74.2, "LC-ωPBE-D3(BJ)": 98.6, "ωB97M-V in C-PCM": 73.2}], "agreement": {"margin": 4.0, "all methods": {"on_each_member's_sign": {"agree": 4, "disagree": 0}, "on_each_pair's_order": {"agree": 5, "disagree": 0, "too_close_to_tell": 1}}, "PBE0-D3(BJ) against ωB97M-V": {"on_each_member's_sign": {"agree": 4, "disagree": 0}, "on_each_pair's_order": {"agree": 6, "disagree": 0}, "mean_difference": 0.125, "mean_absolute_difference_as_percent_of_the_mean_size": 6.5, "mean_absolute_difference_in_changes_between_members_as_percent_of_their_mean_size": 14.2}, "r²SCAN-D4 against ωB97M-V": {"on_each_member's_sign": {"agree": 4, "disagree": 0}, "on_each_pair's_order": {"agree": 6, "disagree": 0}, "mean_difference": -7.9, "mean_absolute_difference_as_percent_of_the_mean_size": 12.2, "mean_absolute_difference_in_changes_between_members_as_percent_of_their_mean_size": 25.8}, "LC-ωPBE-D3(BJ) against ωB97M-V": {"on_each_member's_sign": {"agree": 4, "disagree": 0}, "on_each_pair's_order": {"agree": 6, "disagree": 0}, "mean_difference": 7.05, "mean_absolute_difference_as_percent_of_the_mean_size": 10.9, "mean_absolute_difference_in_changes_between_members_as_percent_of_their_mean_size": 4.1}, "ωB97M-V in C-PCM against ωB97M-V": {"on_each_member's_sign": {"agree": 4, "disagree": 0}, "on_each_pair's_order": {"agree": 5, "disagree": 0, "too_close_to_tell": 1}, "mean_difference": -10.8, "mean_absolute_difference_as_percent_of_the_mean_size": 16.7, "mean_absolute_difference_in_changes_between_members_as_percent_of_their_mean_size": 24.0}, "CCSD(T) against ωB97M-V": {"on_each_member's_sign": {"agree": 3, "disagree": 0}, "on_each_pair's_order": {"agree": 3, "disagree": 0}, "mean_difference": 5.6, "mean_absolute_difference_as_percent_of_the_mean_size": 10.0, "mean_absolute_difference_in_changes_between_members_as_percent_of_their_mean_size": 1.3}}}, {"quantity": "the path's highest free energy above the separate reactants at 25 °C, in kJ/mol", "methods_and_checks": ["Each cluster is a free molecule, whose name gives the bond that breaks after a dash, or as atoms 1 and 2 of its SMILES, and one step's rate isn't a film's etch rate. The functionals' values are def2-TZVPD single points by PySCF 2.15.1, in SMD water unless another continuum is named, on B3LYP-D4's structures, which a learned potential proposed, and with B3LYP-D4's vibrations. Any CCSD(T) is Psi4 1.11's DLPNO, with MP2's correction to the basis limit and ωB97M-V's solvation. The separate reactants are the cluster alone, and the etchant with its waters, each at 1 mol/L but for water, which is pure. Every method's barrier is along the path whose top is the lowest found by ωB97M-V, though it may start from a minimum beside that path, and every method's highest free energy is on that same path, which needn't be the lowest by the other methods. These calculations missed their check against measurements. ωB97M-V's barriers are 13 kJ/mol (17%) off on average for molecules in water, and order 49 of 53 clearly different pairs rightly, but its differences are about as far off as the measured ones are large. Against films' etch rates it's 27 kJ/mol (30%) off for Si, Ge and their compounds, and 44 (54%) too low for metals' oxides. It orders only 24 of 35 clear pairs of films rightly, and wrongly makes nitride faster than silica in dilute HF, and Ge slower than Si in H₂O₂.", "The continuum alone hydrates a small ion too weakly, so with few waters the separate reactants lie too high, by tens of kJ/mol where there are none, and the levels above them are too low. The barrier can still be much higher, with so little water to carry a proton or hydrate the group that leaves.", "Water's own path also runs in such a bath, so a barrier above water's doesn't mean that this etchant slows the step."], "members": [{"member": "SiH₂(SiH₃)–SiH₃", "ωB97M-V": 32.7, "PBE0-D3(BJ)": 37.2, "r²SCAN-D4": 32.4, "LC-ωPBE-D3(BJ)": 38.7, "CCSD(T)": 38.5, "ωB97M-V in C-PCM": 31.0}, {"member": "SiH₂(GeH₃)–GeH₃", "ωB97M-V": 38.7, "PBE0-D3(BJ)": 42.9, "r²SCAN-D4": 37.9, "LC-ωPBE-D3(BJ)": 44.7, "CCSD(T)": 44.6, "ωB97M-V in C-PCM": 31.7}, {"member": "GeH₂(SiH₃)–SiH₃", "ωB97M-V": 96.7, "PBE0-D3(BJ)": 92.3, "r²SCAN-D4": 83.3, "LC-ωPBE-D3(BJ)": 105.6, "CCSD(T)": 101.8, "ωB97M-V in C-PCM": 80.3}, {"member": "GeH₂(GeH₃)–GeH₃", "ωB97M-V": 91.3, "PBE0-D3(BJ)": 87.5, "r²SCAN-D4": 74.2, "LC-ωPBE-D3(BJ)": 98.6, "ωB97M-V in C-PCM": 73.2}], "agreement": {"margin": 4.0, "all methods": {"on_each_member's_sign": {"agree": 4, "disagree": 0}, "on_each_pair's_order": {"agree": 5, "disagree": 0, "too_close_to_tell": 1}}, "PBE0-D3(BJ) against ωB97M-V": {"on_each_member's_sign": {"agree": 4, "disagree": 0}, "on_each_pair's_order": {"agree": 6, "disagree": 0}, "mean_difference": 0.125, "mean_absolute_difference_as_percent_of_the_mean_size": 6.5, "mean_absolute_difference_in_changes_between_members_as_percent_of_their_mean_size": 14.2}, "r²SCAN-D4 against ωB97M-V": {"on_each_member's_sign": {"agree": 4, "disagree": 0}, "on_each_pair's_order": {"agree": 6, "disagree": 0}, "mean_difference": -7.9, "mean_absolute_difference_as_percent_of_the_mean_size": 12.2, "mean_absolute_difference_in_changes_between_members_as_percent_of_their_mean_size": 25.8}, "LC-ωPBE-D3(BJ) against ωB97M-V": {"on_each_member's_sign": {"agree": 4, "disagree": 0}, "on_each_pair's_order": {"agree": 6, "disagree": 0}, "mean_difference": 7.05, "mean_absolute_difference_as_percent_of_the_mean_size": 10.9, "mean_absolute_difference_in_changes_between_members_as_percent_of_their_mean_size": 4.1}, "ωB97M-V in C-PCM against ωB97M-V": {"on_each_member's_sign": {"agree": 4, "disagree": 0}, "on_each_pair's_order": {"agree": 5, "disagree": 0, "too_close_to_tell": 1}, "mean_difference": -10.8, "mean_absolute_difference_as_percent_of_the_mean_size": 16.7, "mean_absolute_difference_in_changes_between_members_as_percent_of_their_mean_size": 24.0}, "CCSD(T) against ωB97M-V": {"on_each_member's_sign": {"agree": 3, "disagree": 0}, "on_each_pair's_order": {"agree": 3, "disagree": 0}, "mean_difference": 5.6, "mean_absolute_difference_as_percent_of_the_mean_size": 10.0, "mean_absolute_difference_in_changes_between_members_as_percent_of_their_mean_size": 1.3}}}]}